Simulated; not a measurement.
{"formula": "Y2TiMoO8", "space_group": "I-4", "property": "phonon spectrum", "method": {"name": "harmonic phonons by finite displacements in r²SCAN", "program": "Our DFT code for the forces and phonopy 4.13 for the interpolation, with our own scripts for the force constants and sums", "known_error": "In our tests of r²SCAN, 11 of 136 crystals with a measured structure had an imaginary mode, and in 7 crystals whose lowest mode was at 20i to 73i cm⁻¹, VASP's lay within 9 cm⁻¹ of it."}, "notes": ["The force constants are from frozen waves at 4 distinct wavevectors, on a superlattice that is at least 10 Å across.", "The LO–TO splitting is from Born charges and ε∞ found by perturbation theory in our DFT code with r²SCAN.", "The optical frequencies at Γ are without the shift of the longitudinal modes.", "The zone's boundary is listed only where a wave doubles the cell.", "A negative frequency is an imaginary one.", "Wavevectors q are in the reciprocal axes of the conventional cell.", "The remaining notes are on the crystal's structure and ground state.", "The gap in r²SCAN is typically 20 to 30% too narrow, by our tests."], "caution": "Some of these results are doubtful; see the notes after them.", "values": {"has_imaginary_modes": true, "most_imaginary_frequency_cm-1": -20, "most_imaginary_at": "q = (1/2, 0, 1/2)", "highest_frequency_cm-1": 888, "optical_frequencies_at_gamma_cm-1": [106, 135, 135, 166, 166, 196, 196, 198, 212, 234, 241, 242, 242, 290, 328, 331, 331, 353, 354, 354, 433, 434, 434, 470, 517, 620, 620, 623, 731, 780, 780, 804, 882], "highest_longitudinal_frequency_at_gamma_cm-1": 888, "frequencies_at_zone_boundary_cm-1": {"q = (1/2, 0, 1/2)": [-20, 111, 122, 139, 145, 158, 168, 188, 188, 198, 203, 218, 228, 235, 240, 252, 294, 315, 320, 338, 378, 382, 393, 414, 438, 448, 457, 476, 627, 627, 648, 726, 793, 804, 878, 883], "q = (0, 0, 1)": [62, 62, 82, 103, 103, 145, 145, 152, 177, 194, 203, 203, 228, 228, 261, 261, 291, 291, 332, 341, 397, 402, 402, 420, 428, 428, 481, 482, 620, 620, 729, 734, 784, 784, 859, 880], "q = (1/2, 1/2, 0)": [103, 112, 119, 132, 137, 149, 165, 166, 192, 200, 215, 220, 224, 234, 234, 271, 316, 321, 327, 348, 369, 378, 407, 414, 416, 427, 464, 464, 623, 636, 667, 703, 813, 814, 836, 883]}, "dispersion_cm-1": {"(ζ, 0, 0)": {"ζ = 0": [0, 0, 0, 106, 135, 142, 166, 176, 196, 198, 210, 212, 235, 241, 242, 282, 290, 328, 331, 337, 353, 354, 388, 433, 434, 439, 470, 517, 620, 623, 689, 731, 780, 804, 882, 888], "ζ = 1/2*": [-6, 94, 128, 138, 149, 158, 167, 180, 193, 201, 209, 212, 228, 233, 248, 260, 269, 314, 321, 352, 369, 389, 404, 414, 429, 444, 460, 472, 625, 628, 651, 727, 785, 811, 878, 883], "ζ = 1": [62, 62, 82, 103, 103, 145, 145, 152, 177, 194, 203, 203, 228, 228, 261, 261, 291, 291, 332, 341, 397, 402, 402, 420, 428, 428, 481, 482, 620, 620, 729, 734, 784, 784, 859, 880]}, "(ζ, ζ, 0)": {"ζ = 0": [0, 0, 0, 106, 135, 142, 166, 176, 196, 198, 210, 212, 235, 241, 242, 282, 290, 328, 331, 337, 353, 354, 388, 433, 434, 439, 470, 517, 620, 623, 689, 731, 780, 804, 882, 888], "ζ = 1/4*": [60, 68, 105, 143, 147, 152, 172, 176, 180, 199, 210, 221, 236, 251, 253, 261, 277, 316, 327, 342, 355, 366, 406, 417, 433, 441, 450, 489, 628, 633, 666, 722, 790, 805, 875, 883], "ζ = 1/2": [103, 112, 119, 132, 137, 149, 165, 166, 192, 200, 215, 220, 224, 234, 234, 271, 316, 321, 327, 348, 369, 378, 407, 414, 416, 427, 464, 464, 623, 636, 667, 703, 813, 814, 836, 883]}, "(0, 0, ζ)": {"ζ = 0": [0, 0, 0, 107, 135, 135, 166, 166, 196, 196, 199, 214, 241, 242, 242, 290, 303, 328, 331, 331, 353, 354, 354, 434, 434, 434, 501, 517, 620, 620, 718, 731, 780, 780, 859, 882], "ζ = 1/2*": [40, 40, 79, 114, 120, 120, 159, 159, 181, 194, 194, 205, 241, 241, 255, 280, 301, 301, 316, 343, 364, 385, 385, 428, 431, 431, 492, 501, 620, 620, 724, 732, 782, 782, 859, 881], "ζ = 1": [62, 62, 82, 103, 103, 145, 145, 152, 177, 194, 203, 203, 228, 228, 261, 261, 291, 291, 332, 341, 397, 402, 402, 420, 428, 428, 481, 482, 620, 620, 729, 734, 784, 784, 859, 880]}}, "density_of_states": {"bin_width_cm-1": 50, "percent_of_modes": [1, 3, 11, 12, 13, 7, 8, 7, 11, 5, 0, 0, 6, 2, 3, 2, 4, 5], "percent_imaginary": 0.4}, "mean_frequency_cm-1": null, "zero_point_energy_meV_per_atom": null, "vibrational_entropy_J_per_K_mol_atoms": null, "isochoric_heat_capacity_J_per_K_mol_atoms": null}, "structure": {"cell": {"a": 5.138, "c": 11.02}, "sites": [["Y", "2a", 0, 0, 0], ["Y", "2c", 0, 0.5, 0.25], ["Ti", "2b", 0, 0, 0.5], ["Mo", "2d", 0, 0.5, 0.75], ["O", "8g", 0.1613, 0.2517, 0.834], ["O", "8g", 0.1695, 0.7467, 0.4114]], "relaxed_in": "r²SCAN", "starting_structure": "a guess, made by putting other elements into another crystal's structure, and relaxing or resizing it with learned potentials"}, "ground_state": {"method": "r²SCAN", "program": "our DFT code", "energy_above_hull_meV_per_atom": 0, "magnetic_order": "none"}, "notes_on_the_results": {"notes": ["There are imaginary modes at 1 of the 4 wavevectors that were calculated. The lowest calculated mode is 20i cm⁻¹ at q = (1/2, 0, 1/2). It has 41% of its kinetic energy on Mo, 37% on O and 16% on Y. O moves furthest. So the crystal would probably distort at 0 K, unless zero-point motion prevents it. Heat can make such a structure stable, which harmonic phonons can't show. The interpolation between the waves goes down to 42i cm⁻¹, which may be its own error.", "The sums over the modes don't count as values, since they need every mode to be real. With every imaginary mode, which is 0.4% of all, taken as a real one of the same size, the sums over the zone give a mean frequency of 373 cm⁻¹, a zero-point energy of 69.4 meV per atom, and at 298 K an entropy of 19.4 and a heat capacity of 18.7 J/(K·mol of atoms). The lowest gap in the spectrum runs from 517 to 620 cm⁻¹.", "The dispersion's lines are in the reciprocal axes of the conventional cell, and run from Γ up to the wave that doubles the primitive cell. A point with * is interpolated, which is least sure for the lowest branches, and can make a real mode imaginary. At ζ = 0 the longitudinal modes have their shift for that direction. Here the interpolation may well make the lowest modes too soft."]}, "run_times": {"this_property": ["Our DFT code, r²SCAN single point, 21 runs (12 atoms, 128 k-points): 14 to 26 s each on 4 vCPUs (AMD EPYC), summing to 7.1 min.", "Our DFT code, r²SCAN single point, 64 runs (24 atoms, 64 k-points): 9 to 17 s each on 16 vCPUs, summing to 14 min.", "Our DFT code, r²SCAN DFPT permittivity and Born charges with their ground state (12 atoms, 128 k-points, further k-points of its own for the field's response): 11 s on 16 vCPUs (AMD EPYC).", "phonopy, phonon spectrum and thermal properties from given force constants (12 atoms): 7 s on 4 vCPUs (AMD EPYC).", "phonopy, phonon density of states from given force constants (12 atoms): 5 s on 4 vCPUs (AMD EPYC).", "phonopy, phonon dispersion from given force constants (12 atoms): 2 s on 4 vCPUs (AMD EPYC).", "Together these used 4.2 vCPU-hours."]}}